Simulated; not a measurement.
{"formula": "Y10Os2Br15", "space_group": "P-1", "property": "magnetic ground state among collinear orders", "method": {"name": "r²SCAN+rVV10", "program": "dft", "known_error": "On oxides and halides that come out as metals without a U in our tests, it told rightly whether a magnet has a net moment or is an antiferromagnet in 25 of 44, and gave moments to 32 of 38 that have no magnetic order. Its competing phases and elements may have used any of our builds. Put on one zero, their energies agreed within 0.13 meV per atom in nine of ten, but about one magnetic run in fifty ended in another state."}, "notes": ["The moments are spins alone, and a site's is that within a sphere whose radius is about 0.4 of its atom's shortest bond.", "A label such as Y2 counts that element's sites, in the structure's order.", "The values with spin–orbit coupling rest on a further run, with no atom moved and the spins started along c. All the others leave it out.", "The ground state's two gaps alone don't show whether spin–orbit coupling has inverted the bands.", "Without a U, r²SCAN+rVV10 can turn an insulating oxide or halide with moments into a metal.", "r²SCAN+rVV10 can give a metal moments that are too large, or that the real one lacks, and can choose the wrong order."], "caution": "Some of these results are doubtful; see the notes after them.", "values": {"magnetic_order": "ferromagnetic", "kind_of_order_is_decided_in_this_method": false, "net_moment_μB_per_formula_unit": 0.98, "magnetisation_T": 0.014, "site_moments_μB": {"Y2": 0.04, "Y3": 0.03, "Os": -0.04}, "spin_polarisation_at_fermi_level_percent": -6, "with_spin_orbit": {"net_spin_moment_μB_per_formula_unit": 0.78}, "without_it_on_the_same_k_points": {"net_spin_moment_μB_per_formula_unit": 1.05}, "list_of_orders": [{"order": "parallel spins", "energy_meV_per_magnetic_atom": 0}, {"order": "no moments", "energy_meV_per_magnetic_atom": 10.8}]}, "structure": {"cell": {"a": 9.282, "b": 9.936, "c": 10.639, "alpha": 91.26, "beta": 114.58, "gamma": 111.21}, "sites": [["Y", "2i", 0.194, 0.5894, 0.7211], ["Y", "2i", 0.2312, 0.9067, 0.9395], ["Y", "2i", 0.3344, 0.2564, 0.1844], ["Y", "2i", 0.4078, 0.9562, 0.6658], ["Y", "2i", 0.4715, 0.2926, 0.8974], ["Os", "2i", 0.4688, 0.8392, 0.8891], ["Br", "1a", 0, 0, 0], ["Br", "2i", 0.0828, 0.3567, 0.2386], ["Br", "2i", 0.1082, 0.697, 0.4641], ["Br", "2i", 0.1598, 0.0585, 0.6905], ["Br", "2i", 0.2404, 0.4113, 0.9459], ["Br", "2i", 0.2941, 0.7583, 0.1893], ["Br", "2i", 0.3607, 0.1127, 0.4173], ["Br", "2i", 0.3989, 0.4588, 0.6553]], "relaxed_in": "r²SCAN+rVV10", "starting_structure": "a guess, made by putting other elements into another crystal's structure, and relaxing or resizing it with learned potentials"}, "ground_state": {"method": "r²SCAN+rVV10", "program": "dft", "energy_above_hull_meV_per_atom": 5}, "notes_on_the_results": {"notes": ["By their coarse meshes of k-points, the list's energies can be several meV off.", "The polarisation is averaged over about 0.1 eV, and is negative since it favours the minority spin.", "The magnetic order is undecided, since a rougher run with opposed spins, which are slight within the atomic spheres, ended near or below parallel spins and wasn't followed up. The values are for the lowest of the other states. The pairs that Br bridges at over 140° are Y–Br–Y at 5.81 to 6.07 Å (172 to 180°), all parallel.", "No state is clearly lower than this one, of those found from seven collinear starts. The list's distances and energies, per Y or Os atom, are from rougher runs with fewer k-points, on the structure relaxed from parallel spins. With the two compared states relaxed and with the full k-points, the best other state lies 8.3 meV per Y or Os atom higher. One rougher run, whose opposed spins are slight within the atomic spheres, ended 0.6 meV per Y or Os atom below parallel spins, and isn't counted among the other states. So parallel spins may lead by less or not at all.", "It isn't a half-metal: the minority spin has a gap of 0.18 eV, but the bands that touch have opposite spins."]}}